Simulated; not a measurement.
{"formula": "La4RuIn12", "space_group": "Im-3m", "property": "orbital make-up of the electronic states", "method": {"name": "r²SCAN, with Löwdin's projections of the states", "program": "our DFT code", "known_error": "In our tests on 61 crystals, our DFT code and VASP agreed within 0.05 eV on a centre and 1 point on a share nine times in ten, but another choice of orbitals often changes a share by 10 to 60% of itself, and typically moves a centre by 0.1 eV, or by 0.3 for an early metal's d and 0.7 for a metal's p."}, "notes": ["Our DFT code projects the states on free atoms' orbitals, made orthogonal by Löwdin's method, and our own script averages over energy, so counts and shares are approximate.", "A shell's centre is the mean energy of the middle 80% of its filled states, over all its element's atoms, and its marks are the means around their 10% and 90% points. Its count includes its share of the bonds, so a formally empty shell has one too.", "Energies are from the Fermi level, and states are counted down to −12 eV, or −17 for La 5d, In 5s and In 5p. A shell may have gaps between its marks, so its centre is a mean and needn't be a level. Weight in a distant band can pull a mark far out, and the centre too.", "Densities of states are of both spins, and are converged to about 5%, except beside narrow peaks and in dips. Those at the Fermi level are averaged over about 0.1 eV, so beside a steep edge they take in its tail.", "The rest of the states lies in shells that aren't named, such as most elements' outer s, or in no orbital, as between the atoms. Most metals' empty p shells aren't projected on, so their neighbours' counts and shares take in part of that weight.", "The d shell of La is wide enough to take in part of the neighbours' states, so its weight in the filled states and at the Fermi level can be too high.", "The f shell of La is empty in the free atom, so its count is mixed in from other states, and its weight in the filled states and at the Fermi level depends much on the projection.", "These states are calculated without spin–orbit coupling, which would split In 5p."], "values": {"filled_shells": {"La 5d": {"electrons_per_atom": 2.4, "centre_eV": -2.05, "lower_mark_eV": -5.6, "upper_mark_eV": -0.4}, "La 4f": {"electrons_per_atom": 0.1, "centre_eV": -1.14, "lower_mark_eV": -3.9, "upper_mark_eV": -0.1}, "Ru 4d": {"electrons_per_atom": 7.6, "centre_eV": -1.69, "lower_mark_eV": -3.4, "upper_mark_eV": -0.4}, "In 5s": {"electrons_per_atom": 1.1, "centre_eV": -5.25, "lower_mark_eV": -7.8, "upper_mark_eV": -2.4}, "In 5p": {"electrons_per_atom": 1.8, "centre_eV": -2.49, "lower_mark_eV": -6.5, "upper_mark_eV": -0.5}}, "states_at_the_fermi_level_per_eV_per_atom": 0.6, "mean_states_per_eV_per_atom_in_ranges_from_the_fermi_level": {"−1.5 to 0 eV": 0.72, "−0.3 to 0 eV": 0.64, "0 to 0.3 eV": 0.37, "0 to 1.5 eV": 0.46}, "shares_at_the_fermi_level_percent": {"In 5p": 42, "La 5d": 27, "Ru 4d": 16, "In 5s": 7, "La 4f": 5, "the rest": 3}, "states_at_the_fermi_level_per_eV_per_atom_of_its_element": {"La 5d": 0.7, "La 4f": 0.12, "Ru 4d": 1.66, "In 5s": 0.059, "In 5p": 0.36}}, "structure": {"cell": {"a": 9.578}, "sites": [["La", "8c", 0.25, 0.25, 0.25], ["Ru", "2a", 0, 0, 0], ["In", "12d", 0.25, 0, 0.5], ["In", "12e", 0.2795, 0, 0]], "relaxed_in": "r²SCAN", "starting_structure": "a guess, made by putting other elements into another crystal's structure, and relaxing or resizing it with learned potentials"}, "ground_state": {"method": "r²SCAN", "program": "our DFT code", "energy_above_hull_meV_per_atom": 0, "magnetic_order": "none"}, "notes_on_the_results": {"notes": ["Within 1.5 eV of the Fermi level the density of states, per eV and atom and averaged over about 0.1 eV, is highest (1.17) at −1.35 eV. It stays above half of that from −2.08 to −0.78 eV, which reaches beyond those 1.5 eV. Within 1.5 eV of the Fermi level it is lowest (0.30) at +0.55 eV."]}, "run_times": {"this_property": ["Our DFT code, r²SCAN single point with density of states (17 atoms, 6×6×6 k-mesh, 10×10×10 k-mesh for the density of states): 24 s on 16 vCPUs (AMD EPYC)."]}}